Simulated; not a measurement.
{"series": "Local modes of N_P–v_P(+1) across hosts", "what_changes": "the host", "about": "These values are gathered from the members' own records, and the series may have further members that aren't given here. A pair of members is compared in the methods that have both. The methods disagree on it if two put it in opposite orders, each by more than any stated margin, and it's otherwise too close to tell if one is within that margin. Signs are counted likewise. A percentage is null where the mean size is within the margin. Agreement between methods doesn't show that they're right.", "quantities": [{"quantity": "the harmonic wavenumber of the highest local vibrational mode of the defect's light atoms and their neighbours, in cm⁻¹", "methods_and_checks": ["Plane-wave PAW DFT in VASP, by finite displacements, in cells of 64 to 224 sites. Each method relaxes the defect itself, on one fixed lattice. A mode counts as local only outside the host's phonon bands, so a defect with none may still vibrate faster than one whose mode lies in a gap between them. Another method's value is for the mode that is highest in r²SCAN, though it may not be that method's own highest. It's r²SCAN's value times their ratio, which may be from a smaller cell or fewer k-points. A small v is a vacancy. For modes of heavier atoms, r²SCAN passed a check against 45 measured lines in semiconductors, with none in an oxide. It found no mode for one. Its harmonic values of the rest were 2.0% off on average and 9% at worst, and its changes between defects in one host were 8% off, with the right sign in 269 of the 270 that were over 3%. HSE06 was about 2% off, and PBEsol and RPBE 3 to 4% too low."], "members": [{"member": "zinc-blende GaP", "note": "In r²SCAN it lies 38% above the host's phonon bands. The light atom with the largest share is N (91%), which is nearest to Ga at 1.97 Å and Ga at 2.08 Å.", "r²SCAN": 548.0, "HSE06": 555.0, "PBEsol": 531.0, "RPBE": 529.0}, {"member": "zinc-blende InP", "note": "In r²SCAN it lies 43% above the host's phonon bands. The light atom with the largest share is N (94%), which is nearest to In at 2.17 Å and In at 2.27 Å. Its form may be metastable in r²SCAN.", "r²SCAN": 487.0, "HSE06": 493.0, "PBEsol": 472.0, "RPBE": 479.0}], "agreement": {"margin": 10.0, "all methods": {"on_each_member's_sign": {"agree": 2, "disagree": 0}, "on_each_pair's_order": {"agree": 1, "disagree": 0}}, "HSE06 against r²SCAN": {"on_each_member's_sign": {"agree": 2, "disagree": 0}, "on_each_pair's_order": {"agree": 1, "disagree": 0}, "mean_difference": 6.5, "mean_absolute_difference_as_percent_of_the_mean_size": 1.3, "mean_absolute_difference_in_changes_between_members_as_percent_of_their_mean_size": 1.6}, "PBEsol against r²SCAN": {"on_each_member's_sign": {"agree": 2, "disagree": 0}, "on_each_pair's_order": {"agree": 1, "disagree": 0}, "mean_difference": -16.0, "mean_absolute_difference_as_percent_of_the_mean_size": 3.1, "mean_absolute_difference_in_changes_between_members_as_percent_of_their_mean_size": 3.3}, "RPBE against r²SCAN": {"on_each_member's_sign": {"agree": 2, "disagree": 0}, "on_each_pair's_order": {"agree": 1, "disagree": 0}, "mean_difference": -13.5, "mean_absolute_difference_as_percent_of_the_mean_size": 2.6, "mean_absolute_difference_in_changes_between_members_as_percent_of_their_mean_size": 18.0}}}]}